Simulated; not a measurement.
{"material": "R-3m NaN₃(01-12) on I4/mmm SrO₂(001)", "family": "junctions of semiconductors and insulators", "design": {"substrate": "SrO2", "film": "NaN3", "fit": 1}, "method": "One abrupt interface between two stoichiometric slabs in vacuum, at 0 K, with the film strained to the substrate. Indices are on the axes of each space group's standard setting. Each crystal was relaxed beforehand in r²SCAN+rVV10 in VASP. The learned potential PET-MAD ranked its faces and endings, and with D3 chose the arrangement, and but for magnetic metals and some other magnets set the film's thinning and inner displacements and each slab's far face, which DFT holds as they are. r²SCAN+rVV10 in our DFT code (PAW, 480 eV, dipole correction) relaxed up to 6 Å on each side of the interface, and the same atoms of each slab alone, for up to three pairs of endings. The values are those of the pair with the highest work of separation less the cost of its two cuts, which is the potential's less what the bare slabs gain in DFT. Band edges are those of the unstrained bulk crystals in HSE06, plus any spin–orbit shift from r²SCAN in VASP, lined up by the atoms' potentials in each slab's middle, and followed to the interface along any field there.", "check_against_measurements": {"summary": "The valence offsets were compared with published measurements on 103 pairs, whatever face was measured, and the conduction offsets on 40, many of them derived from measured gaps. They were 0.91 and 0.93 eV off (root mean square). Half of the valence offsets were within 0.38 eV, but 19 missed by over 1 eV, and the worst by 3.9 eV. Sorted afterwards, those with a face that is said to be made neutral by a partly filled plane, or with a warning of a field, did no better than predicting no change, and those with a gap of over 6 eV were about 1.2 eV off. The work and the dipole are unchecked. About a fifth of the library was added after this comparison: most of its magnets, ordered alloys and semimetals, every crystal of over 24 atoms, and those with Pr, Nd or a noble gas.", "properties": {"valence offset": {"bar": "missed, with a mean error in a change of 0.92 eV, against a bar of 0.35 and 1.76 for predicting no change", "least_change_taken_as_resolved": "0.95 eV"}, "conduction offset": {"bar": "missed, with a mean error in a change of 0.70 eV, against a bar of 0.35 and 1.42 for predicting no change", "least_change_taken_as_resolved": "0.95 eV"}}}, "known_limit": "Our DFT code often warns that a k-mesh, which is shifted off Γ, lacks the crystal's symmetry. For 107 bulk crystals with that warning, the HSE06 gaps were within 0.1 eV of VASP's. Its effect on the slabs is untested.", "warnings": ["Nothing tests how far the two crystals would react in time, or whether this interface could be grown. Other faces, endings or oxygen contents can give very different values."], "caution": "Some of these results are doubtful; see the notes after them.", "substrate": {"formula": "SrO2", "space_group": "I4/mmm", "lattice_lengths_A": [3.532, 3.532, 6.64], "face": "(001)", "cells_in_the_ending": 1, "outer_planes_before_relaxing": "O, Sr at 0.7 Å, O at 1.5 Å", "on_the_relaxed_bare_face": "each element's outermost atom lies at a depth of 0.0 Å for O and 0.8 Å for Sr", "hse06_gap_eV": 4.7, "r2scan_rvv10_gap_without_spin_orbit_coupling_eV": 3.46, "spin_orbit_coupling_included": true, "bare_ionisation_energy_eV": 5.97, "bare_electron_affinity_eV": 1.27}, "film": {"formula": "NaN3", "space_group": "R-3m", "lattice_lengths_A": [3.551, 3.551, 15.253], "face": "(01-12)", "cells_in_the_ending": 1, "outer_planes_before_relaxing": "N, NaN at 0.4 Å, N at 0.9 Å, N at 2.9 Å", "on_the_relaxed_bare_face": "each element's outermost atom lies at a depth of 0.0 Å for N and 0.5 Å for Na", "note": "The lattice lengths are the unstrained crystal's, and the bare levels the strained film's.", "hse06_gap_eV": 5.24, "r2scan_rvv10_gap_without_spin_orbit_coupling_eV": 4.34, "spin_orbit_coupling_included": false, "bare_ionisation_energy_eV": 6.14, "bare_electron_affinity_eV": 0.91}, "fit": "2 cells of NaN₃(01-12) on 3 of SrO₂(001), with [2-1-10] along [100], in 37.4 Å² and 110 atoms; the film is strained by −0.6% and −3.4% in the plane and +4.4% along its normal", "values": {"valence_offset_eV": -0.23, "conduction_offset_eV": 0.3, "work_of_separation_J_per_m2": 0.49, "shortest_distance_across_A": 2.35, "interface_dipole_eV": -0.06, "alignment": "straddling (type I), with the lower conduction edge in SrO₂ and the higher valence edge in SrO₂"}, "standard_errors": {}, "definitions": {"valence_offset_eV": "The film's valence edge less the substrate's.", "conduction_offset_eV": "The film's conduction edge less the substrate's.", "work_of_separation_J_per_m2": "The energy to part the interface into two relaxed slabs, with the film still strained.", "shortest_distance_across_A": "The shortest distance between an atom of the substrate and one of the film.", "interface_dipole_eV": "How far joining raises the film's levels against the substrate's, from where a common vacuum level puts them."}, "search": ["the learned potential PET-MAD, with D3's dispersion, relaxed 32 placings, and has a work of separation of 0.54 J/m² for this one", "SrO₂ ends, before relaxing and in one cell of its face, in O, Sr at 0.7 Å, O at 1.5 Å", "NaN₃ ends, before relaxing and in one cell of its face, in N, NaN at 0.4 Å, N at 0.9 Å, N at 2.9 Å"], "other_endings": [], "bonding": "shortest distance across 2.35 Å (Na–O, the film's atom first); contacts within 1.17 times their covalent radii and 0.7 Å of both atoms' shortest: Na–O 5.3 per nm² at 2.35–2.55 Å, N–Sr 5.3 per nm² at 2.74–2.90 Å", "structure": {"cell_A": [[3.532, 0.0, 0.0], [0.0, 10.595, 0.0], [0.0, 0.0, 53.76]], "symbols": "O Sr O O Sr O O Sr O O Sr O O Sr O O Sr O O Sr O O Sr O O Sr O O Sr O O Sr O O Sr O O Sr O O Sr O O Sr O O Sr O O Sr O O Sr O N Na N N N Na N N N Na N N N Na N N N Na N N N Na N N N Na N N N Na N N N Na N N N Na N N N Na N N N Na N N N Na N N N Na N N", "substrate_atoms": 54, "positions_from_the_learned_potential_A": [[3.53, 3.52, 7.45], [1.76, 1.76, 8.25], [3.53, 3.53, 8.96], [1.76, 1.77, 10.8], [3.53, 0.0, 11.55], [1.77, 1.77, 12.29], [0.0, 0.0, 14.11], [1.77, 1.77, 14.86], [0.0, 0.0, 15.61], [1.77, 1.77, 17.43], [0.0, 0.0, 18.18], [1.77, 1.77, 18.93], [0.0, 0.0, 20.76], [1.77, 1.77, 21.49], [0.01, 10.59, 22.24], [1.77, 1.78, 24.01], [0.0, 0.02, 24.71], [1.77, 1.72, 25.5], [3.53, 7.06, 7.45], [1.76, 5.29, 8.25], [3.53, 7.06, 8.96], [1.76, 5.3, 10.8], [3.53, 3.53, 11.55], [1.77, 5.3, 12.29], [0.0, 3.53, 14.11], [1.77, 5.3, 14.86], [0.0, 3.53, 15.61], [1.77, 5.3, 17.43], [0.0, 3.53, 18.18], [1.77, 5.3, 18.93], [0.0, 3.53, 20.76], [1.77, 5.3, 21.5], [0.01, 3.56, 22.25], [1.76, 5.29, 24.25], [0.0, 3.5, 24.86], [1.78, 5.28, 25.76], [3.53, 10.59, 7.45], [1.76, 8.82, 8.25], [3.53, 10.59, 8.96], [1.76, 8.83, 10.8], [3.53, 7.06, 11.55], [1.77, 8.83, 12.29], [0.0, 7.06, 14.11], [1.77, 8.83, 14.86], [0.0, 7.06, 15.61], [1.77, 8.83, 17.43], [0.0, 7.06, 18.18], [1.77, 8.83, 18.93], [0.0, 7.06, 20.76], [1.77, 8.82, 21.5], [0.01, 7.03, 22.26], [1.77, 8.84, 24.05], [0.0, 7.08, 24.9], [1.77, 8.89, 25.54], [0.03, 1.06, 46.31], [1.79, 10.12, 45.79], [0.03, 2.12, 45.83], [0.02, 3.2, 45.35], [1.79, 0.21, 43.47], [0.02, 9.14, 42.95], [1.79, 1.21, 42.85], [1.78, 2.21, 42.24], [0.03, 10.05, 40.74], [1.79, 2.92, 39.91], [0.02, 0.28, 39.92], [0.01, 1.1, 39.09], [1.79, 3.64, 37.76], [0.02, 1.81, 36.93], [1.78, 9.76, 36.94], [1.77, 10.58, 36.11], [0.03, 2.53, 34.78], [1.79, 0.7, 33.95], [0.02, 3.36, 33.96], [0.01, 9.47, 33.13], [1.78, 1.38, 31.55], [0.01, 10.34, 30.86], [1.77, 2.42, 31.01], [1.77, 3.46, 30.47], [0.01, 0.39, 28.08], [1.77, 4.21, 28.11], [0.0, 1.55, 27.88], [3.53, 2.69, 27.67], [0.03, 6.36, 46.31], [1.79, 4.82, 45.79], [0.03, 7.42, 45.83], [0.02, 8.5, 45.35], [1.79, 5.51, 43.47], [0.02, 3.85, 42.95], [1.79, 6.5, 42.85], [1.78, 7.5, 42.24], [0.03, 4.76, 40.74], [1.79, 8.22, 39.91], [0.02, 5.58, 39.92], [0.01, 6.4, 39.09], [1.79, 8.94, 37.76], [0.02, 7.11, 36.93], [1.78, 4.47, 36.94], [1.77, 5.29, 36.11], [0.03, 7.83, 34.78], [1.79, 6.0, 33.95], [0.02, 8.65, 33.96], [0.01, 4.18, 33.13], [1.77, 6.79, 31.65], [0.01, 5.1, 31.02], [1.77, 7.75, 30.98], [1.77, 8.71, 30.3], [3.53, 5.71, 28.78], [1.77, 9.31, 27.86], [0.0, 6.71, 28.19], [0.01, 7.71, 27.58]], "relaxed_positions_A": [[3.53, 3.52, 7.45], [1.76, 1.76, 8.25], [3.53, 3.53, 8.96], [1.76, 1.77, 10.8], [3.53, 0.0, 11.55], [1.77, 1.77, 12.29], [0.0, 0.0, 14.11], [1.77, 1.77, 14.86], [0.0, 0.0, 15.61], [1.77, 1.77, 17.43], [0.0, 0.0, 18.18], [1.77, 1.77, 18.93], [0.0, 0.0, 20.76], [1.77, 1.77, 21.49], [0.0, 10.58, 22.23], [1.77, 1.78, 24.0], [0.0, 0.02, 24.69], [1.77, 1.72, 25.49], [3.53, 7.06, 7.45], [1.76, 5.29, 8.25], [3.53, 7.06, 8.96], [1.76, 5.3, 10.8], [3.53, 3.53, 11.55], [1.77, 5.3, 12.29], [0.0, 3.53, 14.11], [1.77, 5.3, 14.86], [0.0, 3.53, 15.61], [1.77, 5.3, 17.43], [0.0, 3.53, 18.18], [1.77, 5.3, 18.93], [0.0, 3.53, 20.76], [1.77, 5.3, 21.51], [0.0, 3.57, 22.25], [1.77, 5.29, 24.25], [0.0, 3.49, 24.84], [1.77, 5.27, 25.76], [3.53, 10.59, 7.45], [1.76, 8.82, 8.25], [3.53, 10.59, 8.96], [1.76, 8.83, 10.8], [3.53, 7.06, 11.55], [1.77, 8.83, 12.29], [0.0, 7.06, 14.11], [1.77, 8.83, 14.86], [0.0, 7.06, 15.61], [1.77, 8.83, 17.43], [0.0, 7.06, 18.18], [1.77, 8.83, 18.93], [0.0, 7.06, 20.76], [1.77, 8.82, 21.5], [0.0, 7.04, 22.25], [1.77, 8.83, 24.05], [0.0, 7.09, 24.89], [1.77, 8.91, 25.54], [0.03, 1.05, 46.29], [1.79, 10.11, 45.77], [0.02, 2.11, 45.81], [0.02, 3.19, 45.33], [1.79, 0.2, 43.45], [0.02, 9.13, 42.93], [1.78, 1.2, 42.83], [1.78, 2.2, 42.22], [0.02, 10.04, 40.72], [1.78, 2.92, 39.89], [0.01, 0.27, 39.9], [0.0, 1.09, 39.07], [1.79, 3.64, 37.75], [0.01, 1.8, 36.91], [1.78, 9.75, 36.92], [1.77, 10.57, 36.09], [0.02, 2.52, 34.77], [1.78, 0.69, 33.94], [0.01, 3.35, 33.94], [0.0, 9.46, 33.11], [1.78, 1.38, 31.55], [0.01, 10.34, 30.86], [1.77, 2.41, 30.99], [1.77, 3.44, 30.43], [0.01, 0.4, 28.13], [1.77, 4.22, 28.08], [0.0, 1.55, 27.88], [3.53, 2.69, 27.63], [0.03, 6.35, 46.29], [1.79, 4.81, 45.77], [0.02, 7.41, 45.81], [0.02, 8.49, 45.33], [1.79, 5.5, 43.45], [0.02, 3.84, 42.93], [1.78, 6.49, 42.83], [1.78, 7.49, 42.22], [0.02, 4.75, 40.72], [1.78, 8.21, 39.89], [0.01, 5.57, 39.9], [0.0, 6.39, 39.07], [1.79, 8.93, 37.75], [0.01, 7.1, 36.91], [1.78, 4.46, 36.92], [1.77, 5.28, 36.09], [0.02, 7.82, 34.77], [1.78, 5.99, 33.94], [0.01, 8.64, 33.94], [0.0, 4.17, 33.11], [1.77, 6.78, 31.65], [0.01, 5.08, 31.01], [1.77, 7.74, 30.97], [1.77, 8.7, 30.29], [3.53, 5.71, 28.77], [1.77, 9.32, 27.85], [0.0, 6.72, 28.18], [0.01, 7.71, 27.56]], "largest_force_eV_per_A": 0.035}, "notes_on_the_results": {"warnings": ["In the slab of NaN₃, the elements' potentials have shifted from the bulk's by amounts that differ by 0.37 eV, and their mean places its edges.", "In the joined cell, through much of the slab of NaN₃, some distances between neighbours have changed by about 0.3 Å beyond any strain, so it may no longer have the structure that is named."]}, "run_times": ["structure search with the learned potential PET-MAD and D3 (110 atoms): 237 s on 16 vCPUs (Intel Xeon).", "r²SCAN+rVV10 potentials and edges of a bulk crystal in our DFT code, 2 runs (3 to 4 atoms): 3 to 7 s each on 16 vCPUs (AMD EPYC, Intel Xeon).", "HSE06 band edges of a bulk crystal in our DFT code, 2 runs (3 to 4 atoms): 7 to 8 s each on 16 vCPUs (AMD EPYC, Intel Xeon).", "r²SCAN+rVV10 relaxation of a slab in our DFT code, 3 runs (54 to 110 atoms): 52 to 190 s each on 16 vCPUs (Intel Xeon).", "r²SCAN+rVV10 single point of a slab in our DFT code, 3 runs (54 to 110 atoms): 24 to 89 s each on 16 vCPUs (Intel Xeon)."]}